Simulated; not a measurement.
{"material": "Fm-3m PbS(100) on P2₁3 ZrOS(100)", "family": "junctions of semiconductors and insulators", "design": {"substrate": "ZrOS", "film": "PbS", "fit": 1}, "method": "One abrupt interface between two stoichiometric slabs in vacuum, at 0 K, with the film strained to the substrate. Indices are on the axes of each space group's standard setting. Each crystal was relaxed beforehand in r²SCAN+rVV10 in VASP. The learned potential PET-MAD ranked its faces and endings, and with D3 chose the arrangement, and but for magnetic metals and some other magnets set the film's thinning and inner displacements and each slab's far face, which DFT holds as they are. r²SCAN+rVV10 in our DFT code (PAW, 480 eV, dipole correction) relaxed up to 6 Å on each side of the interface, and the same atoms of each slab alone, for up to three pairs of endings. The values are those of the pair with the highest work of separation less the cost of its two cuts, which is the potential's less what the bare slabs gain in DFT. Band edges are those of the unstrained bulk crystals in HSE06, plus any spin–orbit shift, lined up by the atoms' potentials in each slab's middle, and followed to the interface along any field there. The spin–orbit shifts of PbS are HSE06's own, on that build. They're how far the whole zone's edges move, against the mean potential, when the coupling is turned on. The spin–orbit shifts of ZrOS are from r²SCAN in VASP.", "check_against_measurements": {"summary": "The valence offsets were compared with published measurements on 103 pairs, whatever face was measured, and the conduction offsets on 40, many of them derived from measured gaps. They were 0.91 and 0.93 eV off (root mean square). Half of the valence offsets were within 0.38 eV, but 19 missed by over 1 eV, and the worst by 3.9 eV. Sorted afterwards, those with a face that is said to be made neutral by a partly filled plane, or with a warning of a field, did no better than predicting no change, and those with a gap of over 6 eV were about 1.2 eV off. The work and the dipole are unchecked. About a fifth of the library was added after this comparison: most of its magnets, ordered alloys and semimetals, every crystal of over 24 atoms, and those with Pr, Nd or a noble gas.", "properties": {"valence offset": {"bar": "missed, with a mean error in a change of 0.92 eV, against a bar of 0.35 and 1.76 for predicting no change", "least_change_taken_as_resolved": "0.95 eV"}, "conduction offset": {"bar": "missed, with a mean error in a change of 0.70 eV, against a bar of 0.35 and 1.42 for predicting no change", "least_change_taken_as_resolved": "0.95 eV"}}}, "known_limit": "Our DFT code often warns that a k-mesh, which is shifted off Γ, lacks the crystal's symmetry. For 107 bulk crystals with that warning, the HSE06 gaps were within 0.1 eV of VASP's. Its effect on the slabs is untested.", "warnings": ["Nothing tests how far the two crystals would react in time, or whether this interface could be grown. Other faces, endings or oxygen contents can give very different values."], "caution": "Some of these results are doubtful; see the notes after them.", "substrate": {"formula": "ZrOS", "space_group": "P2_13", "lattice_lengths_A": [5.708, 5.708, 5.708], "face": "(100)", "cells_in_the_ending": 1, "outer_planes_before_relaxing": "Zr, OS at 0.5 Å, OS at 1.5 Å, Zr at 2.0 Å", "on_the_relaxed_bare_face": "each element's outermost atom lies at a depth of 0.0 Å for O, 0.1 Å for S and 0.2 Å for Zr", "hse06_gap_eV": 3.47, "r2scan_rvv10_gap_without_spin_orbit_coupling_eV": 2.82, "spin_orbit_coupling_included": true, "bare_ionisation_energy_eV": 5.62, "bare_electron_affinity_eV": 2.15}, "film": {"formula": "PbS", "space_group": "Fm-3m", "lattice_lengths_A": [5.944, 5.944, 5.944], "face": "(100)", "cells_in_the_ending": 1, "outer_planes_before_relaxing": "PbS, PbS at 3.0 Å", "on_the_relaxed_bare_face": "each element's outermost atom lies at a depth of 0.0 Å for Pb and 0.1 Å for S", "note": "The lattice lengths are the unstrained crystal's, and the bare levels the strained film's.", "hse06_gap_eV": 0.3, "r2scan_rvv10_gap_without_spin_orbit_coupling_eV": 0.59, "spin_orbit_coupling_included": true, "bare_ionisation_energy_eV": 4.17, "bare_electron_affinity_eV": 3.87}, "fit": "2 cells of PbS(100) on 1 of ZrOS(100), with [010] along [010], in 32.6 Å² and 74 atoms; the film is strained by −4.0% and −4.0% in the plane and +1.2% along its normal", "values": {"valence_offset_eV": 1.71, "conduction_offset_eV": -1.46, "work_of_separation_J_per_m2": 1.21, "shortest_distance_across_A": 2.51, "interface_dipole_eV": 0.26, "alignment": "straddling (type I), with the lower conduction edge in PbS and the higher valence edge in PbS"}, "standard_errors": {}, "definitions": {"valence_offset_eV": "The film's valence edge less the substrate's.", "conduction_offset_eV": "The film's conduction edge less the substrate's.", "work_of_separation_J_per_m2": "The energy to part the interface into two relaxed slabs, with the film still strained.", "shortest_distance_across_A": "The shortest distance between an atom of the substrate and one of the film.", "interface_dipole_eV": "How far joining raises the film's levels against the substrate's, from where a common vacuum level puts them."}, "search": ["the learned potential PET-MAD, with D3's dispersion, relaxed 30 placings of 3 pairs of endings, and has a work of separation of 1.22 J/m² for this one", "ZrOS ends, before relaxing and in one cell of its face, in Zr, OS at 0.5 Å, OS at 1.5 Å, Zr at 2.0 Å", "PbS ends, before relaxing and in one cell of its face, in PbS, PbS at 3.0 Å"], "other_endings": ["in the same DFT with ZrOS ending in OS, Zr at 0.5 Å, Zr at 1.4 Å, OS at 1.9 Å, which ranks 0.11 J/m² behind: valence offset +2.23 eV, conduction offset −0.94 eV, dipole −0.50 eV and work of separation 0.98 J/m², with a bare ionisation energy of 6.91 eV for ZrOS and Pb–O nearest across (its joined cell's furthest atom, of S, moved 0.86 Å)", "in the same DFT with ZrOS ending in S, O at 1.0 Å, Zr at 1.5 Å, Zr at 2.3 Å, which ranks 0.40 J/m² behind: valence offset +2.29 eV, conduction offset −0.88 eV, dipole −1.26 eV and work of separation 0.69 J/m², with a bare ionisation energy of 7.72 eV for ZrOS and S–Zr nearest across (its joined cell's furthest atom, of S, moved 1.65 Å; less sure, for a rearranged joined cell)"], "bonding": "shortest distance across 2.51 Å (S–Zr, the film's atom first); contacts within 1.17 times their covalent radii and 0.7 Å of both atoms' shortest: S–Zr 3.1 per nm² at 2.51 Å, Pb–S 3.1 per nm² at 2.87 Å", "structure": {"cell_A": [[5.708, 0.0, 0.0], [0.0, 5.708, 0.0], [0.0, 0.0, 56.0]], "symbols": "Zr O S S O Zr Zr O S S O Zr Zr O S S O Zr Zr O S S O Zr Zr O S S O Zr Zr O S S O Zr Zr O S S O Zr Pb S Pb S Pb S Pb S Pb S Pb S Pb S Pb S Pb S Pb S Pb S Pb S Pb S Pb S Pb S Pb S", "substrate_atoms": 42, "positions_from_the_learned_potential_A": [[4.85, 1.41, 6.96], [0.84, 0.58, 6.79], [3.43, 5.13, 6.89], [0.43, 3.29, 7.89], [3.29, 2.33, 7.94], [1.88, 0.96, 8.43], [3.89, 3.85, 9.2], [2.34, 5.13, 9.73], [5.21, 0.5, 9.65], [2.39, 2.36, 10.75], [5.17, 3.42, 10.8], [1.05, 4.66, 11.26], [4.69, 1.83, 12.05], [0.54, 0.54, 12.53], [3.33, 5.24, 12.6], [0.47, 3.33, 13.55], [3.39, 2.31, 13.62], [1.83, 1.02, 14.1], [3.88, 3.88, 14.91], [2.31, 5.17, 15.39], [5.24, 0.47, 15.46], [2.38, 2.38, 16.4], [5.17, 3.39, 16.47], [1.02, 4.69, 16.95], [4.69, 1.83, 17.76], [0.54, 0.54, 18.24], [3.33, 5.24, 18.31], [0.47, 3.33, 19.26], [3.39, 2.31, 19.32], [1.83, 1.02, 19.81], [3.89, 3.88, 20.59], [2.31, 5.15, 21.08], [5.24, 0.48, 21.14], [2.37, 2.36, 22.15], [5.18, 3.42, 22.19], [1.03, 4.69, 22.63], [4.68, 1.86, 23.45], [0.43, 0.49, 23.98], [3.3, 5.22, 23.95], [0.62, 3.36, 25.01], [3.61, 2.22, 25.1], [1.96, 1.21, 25.16], [4.56, 3.05, 49.21], [4.57, 0.2, 49.08], [4.57, 0.2, 46.27], [4.57, 3.05, 46.37], [4.56, 3.06, 43.17], [4.56, 0.2, 43.17], [4.56, 0.2, 40.16], [4.56, 3.06, 40.16], [4.56, 3.06, 37.15], [4.56, 0.2, 37.15], [4.56, 0.2, 34.14], [4.56, 3.06, 34.14], [4.57, 3.08, 31.01], [4.57, 0.22, 31.3], [4.69, 5.05, 26.6], [4.57, 2.91, 28.26], [1.71, 0.2, 49.21], [1.71, 3.05, 49.08], [1.71, 3.06, 46.27], [1.71, 0.2, 46.37], [1.71, 0.2, 43.17], [1.71, 3.06, 43.17], [1.71, 3.06, 40.16], [1.71, 0.2, 40.16], [1.71, 0.2, 37.15], [1.71, 3.06, 37.15], [1.71, 3.06, 34.14], [1.71, 0.2, 34.14], [1.71, 0.2, 31.22], [1.72, 3.04, 31.1], [1.71, 3.07, 28.22], [1.73, 0.32, 27.49]], "relaxed_positions_A": [[4.85, 1.41, 6.96], [0.84, 0.58, 6.79], [3.43, 5.13, 6.89], [0.43, 3.29, 7.89], [3.29, 2.33, 7.94], [1.88, 0.96, 8.43], [3.89, 3.85, 9.2], [2.34, 5.13, 9.73], [5.21, 0.5, 9.65], [2.39, 2.36, 10.75], [5.17, 3.42, 10.8], [1.05, 4.66, 11.26], [4.69, 1.83, 12.05], [0.54, 0.54, 12.53], [3.33, 5.24, 12.6], [0.47, 3.33, 13.55], [3.39, 2.31, 13.62], [1.83, 1.02, 14.1], [3.88, 3.88, 14.91], [2.31, 5.17, 15.39], [5.24, 0.47, 15.46], [2.38, 2.38, 16.4], [5.17, 3.39, 16.47], [1.02, 4.69, 16.95], [4.69, 1.83, 17.76], [0.54, 0.54, 18.24], [3.33, 5.24, 18.31], [0.47, 3.33, 19.26], [3.39, 2.31, 19.32], [1.83, 1.02, 19.81], [3.89, 3.88, 20.62], [2.31, 5.15, 21.07], [5.24, 0.48, 21.15], [2.36, 2.37, 22.13], [5.17, 3.42, 22.19], [1.02, 4.7, 22.65], [4.67, 1.86, 23.48], [0.44, 0.51, 23.98], [3.29, 5.21, 23.96], [0.61, 3.35, 25.0], [3.57, 2.23, 25.09], [1.96, 1.18, 25.22], [4.58, 3.02, 49.22], [4.58, 0.17, 49.08], [4.58, 0.17, 46.28], [4.59, 3.02, 46.38], [4.58, 3.03, 43.17], [4.58, 0.17, 43.17], [4.58, 0.17, 40.17], [4.58, 3.03, 40.17], [4.58, 3.03, 37.16], [4.58, 0.17, 37.16], [4.58, 0.17, 34.15], [4.58, 3.03, 34.15], [4.6, 3.03, 31.09], [4.59, 0.16, 31.26], [4.71, 4.99, 26.71], [4.62, 2.84, 28.27], [1.73, 0.16, 49.22], [1.73, 3.02, 49.08], [1.73, 3.02, 46.28], [1.73, 0.17, 46.38], [1.73, 0.17, 43.17], [1.73, 3.03, 43.17], [1.73, 3.03, 40.17], [1.73, 0.17, 40.17], [1.73, 0.17, 37.16], [1.73, 3.03, 37.16], [1.73, 3.03, 34.15], [1.73, 0.17, 34.15], [1.74, 0.16, 31.25], [1.74, 2.99, 31.1], [1.76, 3.02, 28.3], [1.74, 0.27, 27.55]], "largest_force_eV_per_A": 0.026}, "notes_on_the_results": {"warnings": ["Spin–orbit coupling may close or invert PbS's gap, so its edges may be out by a few tenths of an eV.", "The joined cell has rearranged, moving an atom of Pb in PbS by 1.7 Å, and another search could end elsewhere.", "The comparison with measurements had no search of the whole zone, and took every spin–orbit shift from r²SCAN, so it doesn't test how the edges of PbS are found here."]}, "run_times": ["structure search with the learned potential PET-MAD and D3 (74 atoms): 167 s on 16 vCPUs (AMD EPYC).", "r²SCAN+rVV10 potentials and edges of a bulk crystal in our DFT code, 2 runs (2 to 12 atoms): 5 s each on 16 vCPUs (AMD EPYC).", "HSE06 band edges of a bulk crystal in our DFT code, 2 runs (2 to 12 atoms): 8 to 12 s each on 16 vCPUs (AMD EPYC).", "r²SCAN+rVV10 relaxation of a slab in our DFT code, 7 runs (32 to 74 atoms): 31 to 369 s each on 16 vCPUs (AMD EPYC, Intel Xeon).", "r²SCAN+rVV10 single point of a slab in our DFT code, 7 runs (32 to 74 atoms): 31 to 112 s each on 16 vCPUs (Intel Xeon).", "HSE06 band edges of ZrOS, at listed points and over the zone, in our DFT code (12 atoms): 17 s on 16 vCPUs (AMD EPYC).", "HSE06 band edges of PbS, at listed points and over the zone, in our DFT code (2 atoms): 9 s on 16 vCPUs (AMD EPYC).", "HSE06 band edges of PbS over the zone, without and with spin–orbit coupling, each started from r²SCAN, in our DFT code (2 atoms): 54 s on 16 vCPUs (Intel Xeon)."]}